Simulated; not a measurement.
{"series": "Thermal ALD from TiF4 and SiH3CH3", "what_changes": "the film or its face", "about": "These values are gathered from the members' own records, and the series may have further members that aren't given here. A pair of members is compared in the methods that have both. The methods disagree on it if two put it in opposite orders, each by more than any stated margin, and it's otherwise too close to tell if one is within that margin. Signs are counted likewise. A percentage is null where the mean size is within the margin. Agreement between methods doesn't show that they're right.", "quantities": [{"quantity": "the width of the film's window of self-limited growth up to 400 °C, in K (25 for each temperature in it)", "methods_and_checks": ["Our own mean-field simulations of thermal ALD on one face of the film, every 25 °C from 50 to 650 °C, with rate constants from plane-wave DFT: rev-vdW-DF2's structures and vibrations, and each functional's single points. Doses are 10 Pa of the precursor for 2 s and 100 Pa of each co-reactant for 10 s. optB88-vdW is close kin to rev-vdW-DF2, and RPBE has no dispersion, which can give a molecule a false barrier to landing. The model has only the film's own surface and buries free carbon only where a quantity says so, so it can miss the decomposition that ends a real window. It assumes that by-products never return, so that an uphill cycle can run, that a dose of Si or B limits itself, and that just one layer of a compound film can react in a cycle, and mixes freely. It also assumes that H and a co-reactant's own species don't crowd the precursor's, though in DFT's layers they do. Many windows rest on that, so a note gives rev-vdW-DF2's value with shared crowding where it differs. Each cycle has its own list of steps, whose choice can change a carbon-bearing precursor's growth hundreds of times, and decide whether there is any. A full layer can jam, since a step's products need their whole size in it, which can give a false lack of growth. Growth can be very sensitive to those sizes: making one residue 7% smaller cut one cycle's a hundredfold, and giving fragments that differ only in H their own sizes, in place of one, moved some onsets by over 200 K, in several functionals alike. Growth counts as the film's where it's near its composition, the precursor doesn't go on depositing with its residues, and no one foreign solid stays favoured, with over one atom a nm² of its foreign elements on the face, through all the doses (in unlimited growth, the precursor's) of the last cycle, or of most of the last ones where they swing. One usually is after some dose, so a real film may be impure. Growth doesn't count as self-limited where a longer dose of the precursor, or of a co-reactant with Al or Zn, was found to raise the deposit steeply, to several layers. All four functionals put every checked deposition from a halide, a carbonyl or RuO4 too far uphill, by about half of its enthalpy's mean size, so a lack of growth, or etching, may be false even where they agree. This model missed our pass mark against published processes (70% of each outcome right, and temperatures within 50 K, better than guessing their median and 75% in order). So did an earlier version, whose cases guided its changes. It ran at its own doses, on flat faces, and is fitted to no case, but wasn't built blind to any. Growth counted, self-limited or not, at any temperature that the paper tried, unless one foreign solid stayed favoured. The figures are rev-vdW-DF2's. Its new cases are too few for a pass. Of 6 processes that grew the metal, it grew it in 3, but all of those are just old cases with one more dose. In 6 that grew an oxide or a nitride, it grew no metal, but nothing else either. For 7 precursors, its temperatures of decomposition were a mean 219 K from the published ones (42% of the absolute temperature; +162 K with its sign), or 120 K (23%; +40 K) if their carbon can become graphite, against 85 K for guessing their median. Many of the published ones are only upper bounds, and one is disputed. On the old cases, which are no test of the changes, it grew the metal in 19 of the 24 that did (RPBE in 4, and rev-vdW-DF2 in 2 if every adsorbate crowds every other), and wrongly in 3 of the 11 that didn't. It was off by 78 K (16%; +58 K) in 18 lowest reported temperatures of growth, against 47 K for guessing, and by 267 K (50%; +255 K) in 8 of decomposition, or 126 K (24%; +37 K) with graphite, against 86 K. Temperatures outside 50 to 650 °C count as those ends, and without graphite 9 of the 15 precursors didn't decompose below 650 °C. Most of the processes that grew the metal burn the ligands of Ru, Rh or Ir, and none confirms the model's growth from a chloride, or of a silicide or an aluminide. The model also missed our pass mark on published processes for Co, Cu, Ni, Pt, W and four nitrides, with no silicide or aluminide among them. They were listed beforehand, but the model was then changed after runs on closely related cycles, and a few weren't calculated. In rev-vdW-DF2 it grew the metal in 13 of 15 that did (7 if every adsorbate crowds every other, and 4 in RPBE), though two of those were only a Cu precursor's own decomposition. The count stayed at 13 until more of nitrogen's steps were added, which made it 14, but that came after these results had been seen, so the gain is no test. It grew the metal in just 2 of 12 more that had been set aside as poorer tests. It grew a conducting nitride in 2 of 10 that did, and only from 450 °C. Of 28 that gave an oxide, another nitride or nothing, it wrongly grew the conductor in 11 (4 with that crowding), and nothing in 14. With O₂ or O₃ as the only co-reactant, all 12 processes of Co, Cu, Ni and W really gave oxides, but it gave the metal in 7. It was off by a mean 122 K (23% of the absolute temperature; +89 K with its sign) in 11 lowest reported temperatures of growth, most of all on the nitrides, against 79 K for guessing their median. In 11 temperatures of decomposition, many only bounds and none on Cu or Ni, it was off by 264 K (51%; +264 K), or 135 K (26%; +84 K) with graphite, against 66 K. Those figures count as 650 °C the 2 that didn't grow below that, and the 7 that didn't decompose (1 with graphite)."], "members": [{"member": "C49-TiSi₂(021)", "note": "TiF3 leaves as fast as its vapour pressure in the model allows at 375 to 425 °C in r²SCAN+rVV10; 325 to 350 °C in optB88-vdW. That rate is an upper bound, and the pressure can be several powers of ten off, so any etching, onset or end of growth there is unsure.", "rev-vdW-DF2": 0.0, "r²SCAN+rVV10": 0.0, "optB88-vdW": 0.0, "RPBE": 0.0}, {"member": "C54-TiSi₂(111)", "note": "TiF3 leaves as fast as its vapour pressure in the model allows at 375 to 400 °C in r²SCAN+rVV10; 325 to 350 °C in optB88-vdW. That rate is an upper bound, and the pressure can be several powers of ten off, so any etching, onset or end of growth there is unsure. Near or below the simulated amounts of C* and Si*, DFT's layers rebuild the face or react, so their saturation is unsure, and a real face may go on reacting.", "rev-vdW-DF2": 0.0, "r²SCAN+rVV10": 0.0, "optB88-vdW": 0.0, "RPBE": 0.0}, {"member": "C54-TiSi₂(131)", "note": "With shared crowding, 25 K. TiF3 leaves as fast as its vapour pressure in the model allows at 275 °C in rev-vdW-DF2; 375 to 475 °C in r²SCAN+rVV10; 325 °C in optB88-vdW. That rate is an upper bound, and the pressure can be several powers of ten off, so any etching, onset or end of growth there is unsure. Near or below the simulated amounts of Si*, DFT's layers rebuild the face or react, so their saturation is unsure, and a real face may go on reacting.", "rev-vdW-DF2": 0.0, "r²SCAN+rVV10": 0.0, "optB88-vdW": 0.0, "RPBE": 0.0}, {"member": "Ti₅Si₃(0001)", "note": "TiF3 leaves as fast as its vapour pressure in the model allows at 375 to 475 °C in r²SCAN+rVV10; 325 to 375 °C in optB88-vdW. That rate is an upper bound, and the pressure can be several powers of ten off, so any etching, onset or end of growth there is unsure. Near or below the simulated amounts of C*, DFT's layers rebuild the face or react, so their saturation is unsure, and a real face may go on reacting.", "rev-vdW-DF2": 0.0, "r²SCAN+rVV10": 0.0, "optB88-vdW": 0.0, "RPBE": 0.0}], "agreement": {"margin": 25.0, "all methods but RPBE": {"on_each_member's_sign": {"agree": 0, "disagree": 0, "too_close_to_tell": 4}, "on_each_pair's_order": {"agree": 0, "disagree": 0, "too_close_to_tell": 6}}, "all methods": {"on_each_member's_sign": {"agree": 0, "disagree": 0, "too_close_to_tell": 4}, "on_each_pair's_order": {"agree": 0, "disagree": 0, "too_close_to_tell": 6}}, "r²SCAN+rVV10 against rev-vdW-DF2": {"on_each_member's_sign": {"agree": 0, "disagree": 0, "too_close_to_tell": 4}, "on_each_pair's_order": {"agree": 0, "disagree": 0, "too_close_to_tell": 6}, "mean_difference": 0.0, "mean_absolute_difference_as_percent_of_the_mean_size": null, "mean_absolute_difference_in_changes_between_members_as_percent_of_their_mean_size": null}, "optB88-vdW against rev-vdW-DF2": {"on_each_member's_sign": {"agree": 0, "disagree": 0, "too_close_to_tell": 4}, "on_each_pair's_order": {"agree": 0, "disagree": 0, "too_close_to_tell": 6}, "mean_difference": 0.0, "mean_absolute_difference_as_percent_of_the_mean_size": null, "mean_absolute_difference_in_changes_between_members_as_percent_of_their_mean_size": null}, "RPBE against rev-vdW-DF2": {"on_each_member's_sign": {"agree": 0, "disagree": 0, "too_close_to_tell": 4}, "on_each_pair's_order": {"agree": 0, "disagree": 0, "too_close_to_tell": 6}, "mean_difference": 0.0, "mean_absolute_difference_as_percent_of_the_mean_size": null, "mean_absolute_difference_in_changes_between_members_as_percent_of_their_mean_size": null}}}]}